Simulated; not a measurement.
{"material": "I4/mmm Tb₂O₂Te(101) on Fm-3m CeO₂(111)", "family": "junctions of semiconductors and insulators", "design": {"substrate": "CeO2", "film": "Tb2O2Te", "fit": 1}, "method": "One abrupt interface between two stoichiometric slabs in vacuum, at 0 K, with the film strained to the substrate. Indices are on the axes of each space group's standard setting. Each crystal was relaxed beforehand in r²SCAN+rVV10 in VASP. The learned potential PET-MAD ranked its faces and endings, and with D3 chose the arrangement, and but for magnetic metals and some other magnets set the film's thinning and inner displacements and each slab's far face, which DFT holds as they are. r²SCAN+rVV10 in our DFT code (PAW, 480 eV, dipole correction) relaxed up to 6 Å on each side of the interface, and the same atoms of each slab alone, for up to three pairs of endings. The values are those of the pair with the highest work of separation less the cost of its two cuts, which is the potential's less what the bare slabs gain in DFT. Band edges are those of the unstrained bulk crystals in HSE06, plus any spin–orbit shift from r²SCAN in VASP, lined up by the atoms' potentials in each slab's middle, and followed to the interface along any field there.", "check_against_measurements": {"summary": "The valence offsets were compared with published measurements on 103 pairs, whatever face was measured, and the conduction offsets on 40, many of them derived from measured gaps. They were 0.91 and 0.93 eV off (root mean square). Half of the valence offsets were within 0.38 eV, but 19 missed by over 1 eV, and the worst by 3.9 eV. Sorted afterwards, those with a face that is said to be made neutral by a partly filled plane, or with a warning of a field, did no better than predicting no change, and those with a gap of over 6 eV were about 1.2 eV off. The work and the dipole are unchecked. About a fifth of the library was added after this comparison: most of its magnets, ordered alloys and semimetals, every crystal of over 24 atoms, and those with Pr, Nd or a noble gas.", "properties": {"valence offset": {"bar": "missed, with a mean error in a change of 0.92 eV, against a bar of 0.35 and 1.76 for predicting no change", "least_change_taken_as_resolved": "0.95 eV"}, "conduction offset": {"bar": "missed, with a mean error in a change of 0.70 eV, against a bar of 0.35 and 1.42 for predicting no change", "least_change_taken_as_resolved": "0.95 eV"}}}, "known_limit": "Where our DFT code holds a lanthanide's 4f shell in the core, it uses pslibrary's PAW files with an added f projector. That projector was set by agreement with VASP, so a repeat in VASP isn't wholly independent.", "warnings": ["The 4f electrons of Tb are held in the core, as for a trivalent atom, by pslibrary's PAW files with an added f projector that was set by agreement with VASP.", "Nothing tests how far the two crystals would react in time, or whether this interface could be grown. Other faces, endings or oxygen contents can give very different values."], "caution": "Some of these results are doubtful; see the notes after them.", "substrate": {"formula": "CeO2", "space_group": "Fm-3m", "lattice_lengths_A": [5.422, 5.422, 5.422], "face": "(111)", "cells_in_the_ending": 1, "outer_planes_before_relaxing": "O, Ce at 0.8 Å, O at 1.6 Å", "on_the_relaxed_bare_face": "each element's outermost atom lies at a depth of 0.0 Å for O and 0.8 Å for Ce", "hse06_gap_eV": 3.48, "r2scan_rvv10_gap_without_spin_orbit_coupling_eV": 2.23, "spin_orbit_coupling_included": true, "bare_ionisation_energy_eV": 7.22, "bare_electron_affinity_eV": 3.74}, "film": {"formula": "Tb2O2Te", "space_group": "I4/mmm", "lattice_lengths_A": [3.917, 3.917, 12.436], "face": "(101)", "cells_in_the_ending": 1, "outer_planes_before_relaxing": "Tb, O at 0.3 Å, Te at 1.3 Å, O at 2.2 Å", "on_the_relaxed_bare_face": "each element's outermost atom lies at a depth of 0.0 Å for O, 0.0 Å for Tb and 1.0 Å for Te", "note": "The lattice lengths are the unstrained crystal's, and the bare levels the strained film's.", "hse06_gap_eV": 1.76, "r2scan_rvv10_gap_without_spin_orbit_coupling_eV": 1.54, "spin_orbit_coupling_included": true, "bare_ionisation_energy_eV": 3.26, "bare_electron_affinity_eV": 1.5}, "fit": "2 cells of Tb₂O₂Te(101) on 4 of CeO₂(111), with [010] along [10-1], in 50.9 Å² and 132 atoms; the film is strained by +1.9% and −2.1% in the plane and +0.4% along its normal", "values": {"valence_offset_eV": 2.65, "conduction_offset_eV": 0.94, "work_of_separation_J_per_m2": 0.99, "shortest_distance_across_A": 2.28, "interface_dipole_eV": -1.3, "alignment": "staggered (type II), with the lower conduction edge in CeO₂ and the higher valence edge in Tb₂O₂Te"}, "standard_errors": {}, "definitions": {"valence_offset_eV": "The film's valence edge less the substrate's.", "conduction_offset_eV": "The film's conduction edge less the substrate's.", "work_of_separation_J_per_m2": "The energy to part the interface into two relaxed slabs, with the film still strained.", "shortest_distance_across_A": "The shortest distance between an atom of the substrate and one of the film.", "interface_dipole_eV": "How far joining raises the film's levels against the substrate's, from where a common vacuum level puts them."}, "search": ["the learned potential PET-MAD, with D3's dispersion, relaxed 32 placings, and has a work of separation of 1.26 J/m² for this one", "CeO₂ ends, before relaxing and in one cell of its face, in O, Ce at 0.8 Å, O at 1.6 Å", "Tb₂O₂Te ends, before relaxing and in one cell of its face, in Tb, O at 0.3 Å, Te at 1.3 Å, O at 2.2 Å", "the potential has no spin, and was given Y in place of Tb"], "other_endings": [], "bonding": "shortest distance across 2.28 Å (Tb–O, the film's atom first); contacts within 1.17 times their covalent radii and 0.7 Å of both atoms' shortest: Tb–O 3.9 per nm² at 2.28 Å", "structure": {"cell_A": [[3.834, 0.0, 0.0], [0.0, 13.282, 0.0], [0.0, 0.0, 53.76]], "symbols": "O Ce O O Ce O O Ce O O Ce O O Ce O O Ce O O Ce O O Ce O O Ce O O Ce O O Ce O O Ce O O Ce O O Ce O O Ce O O Ce O O Ce O O Ce O O Ce O O Ce O O Ce O O Ce O O Ce O O Ce O Tb O Te O Tb Tb O Te O Tb Tb O Te O Tb Tb O Te O Tb Tb O Te O Tb Tb O Te O Tb Tb O Te O Tb Tb O Te O Tb Tb O Te O Tb Tb O Te O Tb Tb O Te O Tb Tb O Te O Tb", "substrate_atoms": 72, "positions_from_the_learned_potential_A": [[0.0, 0.0, 6.74], [1.92, 1.11, 7.5], [0.0, 2.21, 8.3], [1.92, 1.11, 9.82], [3.83, 2.22, 10.61], [0.0, 13.28, 11.39], [0.0, 2.21, 12.95], [0.0, 0.0, 13.73], [1.92, 1.11, 14.52], [0.0, 0.0, 16.08], [1.92, 1.11, 16.86], [0.0, 2.21, 17.65], [1.9, 1.09, 19.21], [0.01, 2.22, 19.96], [3.78, 0.03, 20.83], [0.07, 2.28, 22.34], [3.8, 0.03, 23.11], [1.98, 1.1, 23.8], [1.92, 3.32, 6.74], [0.0, 4.43, 7.5], [1.92, 5.54, 8.3], [0.0, 4.43, 9.82], [1.92, 5.54, 10.61], [1.92, 3.32, 11.39], [1.92, 5.53, 12.95], [1.92, 3.32, 13.73], [0.0, 4.43, 14.52], [1.92, 3.32, 16.08], [0.0, 4.43, 16.86], [1.92, 5.53, 17.65], [0.02, 4.44, 19.23], [1.95, 5.53, 19.99], [1.96, 3.29, 20.77], [2.02, 5.47, 22.34], [2.05, 3.28, 23.07], [0.23, 4.46, 24.08], [0.0, 6.64, 6.74], [1.92, 7.75, 7.5], [0.0, 8.86, 8.3], [1.92, 7.75, 9.82], [3.83, 8.86, 10.61], [0.0, 6.64, 11.39], [0.0, 8.85, 12.95], [0.0, 6.64, 13.73], [1.92, 7.75, 14.52], [0.0, 6.64, 16.08], [1.92, 7.75, 16.86], [0.0, 8.85, 17.65], [1.93, 7.73, 19.21], [3.82, 8.85, 19.96], [0.05, 6.67, 20.83], [3.76, 8.92, 22.34], [0.02, 6.68, 23.11], [1.85, 7.74, 23.8], [1.92, 9.96, 6.74], [0.0, 11.07, 7.5], [1.92, 12.18, 8.3], [0.0, 11.07, 9.82], [1.92, 12.18, 10.61], [1.92, 9.96, 11.39], [1.92, 12.17, 12.95], [1.92, 9.96, 13.73], [0.0, 11.07, 14.52], [1.92, 9.96, 16.08], [0.0, 11.07, 16.86], [1.92, 12.17, 17.65], [3.81, 11.08, 19.23], [1.88, 12.18, 19.99], [1.87, 9.93, 20.77], [1.81, 12.11, 22.34], [1.79, 9.92, 23.07], [3.59, 11.11, 24.08], [0.96, 1.47, 47.01], [2.87, 2.47, 47.02], [0.96, 5.76, 46.02], [0.96, 2.2, 45.04], [2.87, 3.27, 44.83], [0.95, 0.54, 43.52], [2.87, 1.66, 43.22], [0.96, 4.67, 42.31], [0.95, 1.03, 41.37], [2.87, 2.08, 41.02], [2.87, 6.05, 39.84], [2.87, 0.46, 39.48], [0.96, 3.47, 38.55], [2.87, 6.47, 37.62], [2.87, 0.89, 37.27], [2.87, 4.85, 36.09], [0.95, 5.9, 35.73], [0.96, 2.27, 34.8], [2.87, 5.28, 33.87], [0.95, 6.33, 33.51], [2.87, 3.65, 32.33], [0.95, 4.7, 31.98], [0.94, 1.08, 31.11], [2.8, 4.09, 30.15], [0.89, 5.17, 29.82], [2.73, 2.5, 28.46], [0.82, 3.55, 28.33], [0.96, 0.0, 27.31], [2.66, 3.23, 26.36], [0.73, 4.28, 26.24], [2.87, 8.11, 47.01], [0.96, 9.11, 47.02], [2.87, 12.4, 46.02], [2.87, 8.84, 45.04], [0.95, 9.91, 44.83], [2.87, 7.18, 43.52], [0.95, 8.3, 43.22], [2.87, 11.31, 42.31], [2.87, 7.67, 41.37], [0.95, 8.72, 41.02], [0.95, 12.69, 39.84], [0.95, 7.1, 39.48], [2.87, 10.11, 38.55], [0.95, 13.11, 37.62], [0.95, 7.53, 37.27], [0.95, 11.49, 36.09], [2.87, 12.54, 35.73], [2.87, 8.91, 34.8], [0.95, 11.92, 33.87], [2.87, 12.97, 33.51], [0.95, 10.29, 32.33], [2.87, 11.34, 31.98], [2.88, 7.72, 31.11], [1.02, 10.73, 30.15], [2.94, 11.81, 29.82], [1.09, 9.14, 28.46], [3.01, 10.19, 28.33], [2.87, 6.64, 27.31], [1.16, 9.88, 26.36], [3.09, 10.92, 26.24]], "relaxed_positions_A": [[0.0, 0.0, 6.74], [1.92, 1.11, 7.5], [0.0, 2.21, 8.3], [1.92, 1.11, 9.82], [3.83, 2.22, 10.61], [0.0, 13.28, 11.39], [0.0, 2.21, 12.95], [0.0, 0.0, 13.73], [1.92, 1.11, 14.52], [0.0, 0.0, 16.08], [1.92, 1.11, 16.86], [0.0, 2.21, 17.65], [1.9, 1.09, 19.22], [0.02, 2.22, 19.98], [3.78, 0.02, 20.83], [0.07, 2.28, 22.35], [3.81, 0.03, 23.11], [1.97, 1.09, 23.78], [1.92, 3.32, 6.74], [0.0, 4.43, 7.5], [1.92, 5.54, 8.3], [0.0, 4.43, 9.82], [1.92, 5.54, 10.61], [1.92, 3.32, 11.39], [1.92, 5.53, 12.95], [1.92, 3.32, 13.73], [0.0, 4.43, 14.52], [1.92, 3.32, 16.08], [0.0, 4.43, 16.86], [1.92, 5.53, 17.65], [0.02, 4.44, 19.23], [1.95, 5.53, 20.0], [1.96, 3.3, 20.79], [2.03, 5.47, 22.33], [2.05, 3.28, 23.11], [0.23, 4.47, 24.03], [0.0, 6.64, 6.74], [1.92, 7.75, 7.5], [0.0, 8.86, 8.3], [1.92, 7.75, 9.82], [3.83, 8.86, 10.61], [0.0, 6.64, 11.39], [0.0, 8.85, 12.95], [0.0, 6.64, 13.73], [1.92, 7.75, 14.52], [0.0, 6.64, 16.08], [1.92, 7.75, 16.86], [0.0, 8.85, 17.65], [1.93, 7.74, 19.22], [3.82, 8.86, 19.98], [0.05, 6.66, 20.83], [3.76, 8.92, 22.35], [0.02, 6.67, 23.11], [1.86, 7.73, 23.78], [1.92, 9.96, 6.74], [0.0, 11.07, 7.5], [1.92, 12.18, 8.3], [0.0, 11.07, 9.82], [1.92, 12.18, 10.61], [1.92, 9.96, 11.39], [1.92, 12.17, 12.95], [1.92, 9.96, 13.73], [0.0, 11.07, 14.52], [1.92, 9.96, 16.08], [0.0, 11.07, 16.86], [1.92, 12.17, 17.65], [3.81, 11.08, 19.23], [1.88, 12.17, 20.0], [1.87, 9.94, 20.79], [1.8, 12.11, 22.33], [1.78, 9.92, 23.11], [3.6, 11.11, 24.03], [0.96, 1.44, 47.01], [2.87, 2.43, 47.03], [0.96, 5.73, 46.02], [0.96, 2.17, 45.04], [2.87, 3.24, 44.84], [0.96, 0.5, 43.52], [2.87, 1.62, 43.23], [0.96, 4.63, 42.31], [0.96, 1.0, 41.38], [2.87, 2.05, 41.03], [2.87, 6.02, 39.85], [2.87, 0.43, 39.49], [0.96, 3.44, 38.56], [2.87, 6.44, 37.63], [2.87, 0.85, 37.28], [2.87, 4.82, 36.09], [0.96, 5.87, 35.74], [0.96, 2.24, 34.81], [2.87, 5.24, 33.88], [0.96, 6.29, 33.52], [2.87, 3.62, 32.34], [0.96, 4.67, 31.99], [0.95, 1.05, 31.1], [2.8, 4.07, 30.14], [0.89, 5.18, 29.82], [2.73, 2.49, 28.44], [0.81, 3.55, 28.31], [0.99, 0.02, 27.32], [2.64, 3.26, 26.29], [0.71, 4.33, 26.25], [2.87, 8.08, 47.01], [0.96, 9.07, 47.03], [2.87, 12.37, 46.02], [2.87, 8.81, 45.04], [0.96, 9.88, 44.84], [2.87, 7.14, 43.52], [0.96, 8.26, 43.23], [2.87, 11.28, 42.31], [2.87, 7.64, 41.38], [0.96, 8.69, 41.03], [0.96, 12.66, 39.85], [0.96, 7.07, 39.49], [2.87, 10.08, 38.56], [0.96, 13.08, 37.63], [0.96, 7.49, 37.28], [0.96, 11.46, 36.09], [2.87, 12.51, 35.74], [2.87, 8.88, 34.81], [0.96, 11.88, 33.88], [2.87, 12.94, 33.52], [0.96, 10.26, 32.34], [2.87, 11.31, 31.99], [2.87, 7.7, 31.1], [1.02, 10.71, 30.14], [2.94, 11.82, 29.82], [1.1, 9.13, 28.44], [3.01, 10.19, 28.31], [2.84, 6.66, 27.32], [1.19, 9.9, 26.29], [3.12, 10.98, 26.25]], "largest_force_eV_per_A": 0.02}, "notes_on_the_results": {"warnings": ["The slab of Tb₂O₂Te carries a field, by which its levels are put 0.20 eV higher at the interface than in its middle. The values are less sure for that."]}, "run_times": ["structure search with the learned potential PET-MAD and D3 (132 atoms): 195 s on 16 vCPUs (AMD EPYC).", "r²SCAN+rVV10 potentials and edges of a bulk crystal in our DFT code (3 atoms): 14 s on 16 vCPUs (AMD EPYC).", "HSE06 band edges of a bulk crystal in our DFT code, 2 runs (3 to 5 atoms): 41 to 74 s each on 16 vCPUs (AMD EPYC).", "r²SCAN+rVV10 potentials and edges of a bulk crystal in our DFT code (5 atoms): 7 s on 16 vCPUs (AMD EPYC).", "r²SCAN+rVV10 relaxation of a slab in our DFT code, 2 runs (72 to 132 atoms): 370 to 8,944 s each on 16 vCPUs (AMD EPYC, Intel Xeon).", "r²SCAN+rVV10 single point of a slab in our DFT code, 2 runs (72 to 132 atoms): 220 to 3,568 s each on 16 vCPUs (AMD EPYC, Intel Xeon).", "r²SCAN+rVV10 relaxation of a slab in our DFT code (60 atoms): 268 s on 16 vCPUs (Intel Xeon).", "r²SCAN+rVV10 single point of a slab in our DFT code (60 atoms): 50 s on 16 vCPUs (Intel Xeon)."]}